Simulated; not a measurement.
{"series": "Reactions of Ru(cymene)(chd) in the gas: abstraction at C–H", "what_changes": "the other molecule", "about": "These values are gathered from the members' own records, and the series may have further members that aren't given here. A pair of members is compared in the methods that have both. The methods disagree on it if two put it in opposite orders, each by more than any stated margin, and it's otherwise too close to tell if one is within that margin. Signs are counted likewise. A percentage is null where the mean size is within the margin. Agreement between methods doesn't show that they're right.", "quantities": [{"quantity": "the reaction's enthalpy at 298 K, in kJ/mol", "methods_and_checks": ["Single points in def2-TZVPD in PySCF, on ωB97X-D3(BJ) structures (or in a few cases ωB97X-V's) that the learned potential OrbMol-v2 proposed, with harmonic thermal terms. Each is one reaction of free molecules in the gas, which was listed by rule, and the pair may react faster in another way. Against measurements on small molecules, ωB97M-V missed three of our five marks. Its reaction enthalpies are off by 7 kJ/mol on average (8%) in 27 cases with no transition metal, which passed, and by 20 (24%) in 14 with one, which missed. Its 16 rates of abstraction are off threefold on average, which passed. Its 12 other rates are off twentyfold, and their changes between like cases by 106%, which missed. The worst are its only two of transition metals: Ti(NMe2)4 with NH3 is ten million times too slow, for no known reason, and Fe(CO)4 with H2, which changes spin, 20,000 times too fast. Its 20 activation energies are off by 7 kJ/mol (42%), which missed. In that order CCSD(T), which lacks that Ti case, is off by 6%, 16%, elevenfold, eightfold and 21%. Four more cases have no calculated rate. Nearly all the rates are of silanes and germanes, and none is of Mo, W, Ru, Rh or Ir, nor of an exchange between centres, a silylation, an addition to an oxo or a transfer of O."], "members": [{"member": "Ru(cymene)(chd) + CH3 → Ru(cyclo[C(C(CH3)2)CHCHC(CH3)CHCH])(chd) + CH4 (cymene is p-cymene, C10H14) (chd is 1,3-cyclohexadiene, C6H8)", "ωB97M-V": -68.3, "PW6B95-D3(BJ)": -84.2, "PBE0-D3(BJ)": -77.8, "r²SCAN-D4": -78.7}, {"member": "Ru(cymene)(chd) + CH3 → Ru(cyclo[C(CH(CH2)(CH3))CHCHC(CH3)CHCH])(chd) + CH4 (cymene is p-cymene, C10H14) (chd is 1,3-cyclohexadiene, C6H8)", "ωB97M-V": -15.4, "PW6B95-D3(BJ)": -19.3, "PBE0-D3(BJ)": -18.1, "r²SCAN-D4": -18.1}, {"member": "Ru(cymene)(chd) + CH3 → Ru(cyclo[C(CH(CH3)2)CHCHC(CH2)CHCH])(chd) + CH4 (cymene is p-cymene, C10H14) (chd is 1,3-cyclohexadiene, C6H8)", "ωB97M-V": -53.9, "PW6B95-D3(BJ)": -66.4, "PBE0-D3(BJ)": -59.2, "r²SCAN-D4": -61.6}, {"member": "Ru(cymene)(chd) + CH3 → Ru(cyclo[CH2CHCHCHCHCH])(cymene) + CH4 (cymene is p-cymene, C10H14) (chd is 1,3-cyclohexadiene, C6H8)", "ωB97M-V": -83.6, "PW6B95-D3(BJ)": -91.0, "PBE0-D3(BJ)": -78.0, "r²SCAN-D4": -76.1}, {"member": "Ru(cymene)(chd) + H → Ru(cyclo[C(C(CH3)2)CHCHC(CH3)CHCH])(chd) + H2 (cymene is p-cymene, C10H14) (chd is 1,3-cyclohexadiene, C6H8)", "ωB97M-V": -60.7, "PW6B95-D3(BJ)": -76.0, "PBE0-D3(BJ)": -66.7, "r²SCAN-D4": -87.5}, {"member": "Ru(cymene)(chd) + H → Ru(cyclo[C(CH(CH2)(CH3))CHCHC(CH3)CHCH])(chd) + H2 (cymene is p-cymene, C10H14) (chd is 1,3-cyclohexadiene, C6H8)", "ωB97M-V": -7.8, "PW6B95-D3(BJ)": -11.1, "PBE0-D3(BJ)": -7.0, "r²SCAN-D4": -26.9}, {"member": "Ru(cymene)(chd) + H → Ru(cyclo[C(CH(CH3)2)CHCHC(CH2)CHCH])(chd) + H2 (cymene is p-cymene, C10H14) (chd is 1,3-cyclohexadiene, C6H8)", "ωB97M-V": -46.3, "PW6B95-D3(BJ)": -58.2, "PBE0-D3(BJ)": -48.1, "r²SCAN-D4": -70.4}, {"member": "Ru(cymene)(chd) + H → Ru(cyclo[CH2CHCHCHCHCH])(cymene) + H2 (cymene is p-cymene, C10H14) (chd is 1,3-cyclohexadiene, C6H8)", "ωB97M-V": -76.0, "PW6B95-D3(BJ)": -82.7, "PBE0-D3(BJ)": -66.9, "r²SCAN-D4": -84.9}, {"member": "Ru(cymene)(chd) + OH → Ru(cyclo[C(C(CH3)2)CHCHC(CH3)CHCH])(chd) + H2O (cymene is p-cymene, C10H14) (chd is 1,3-cyclohexadiene, C6H8)", "note": "Its own record has doubts.", "ωB97M-V": -119.2, "PW6B95-D3(BJ)": -131.4, "PBE0-D3(BJ)": -129.5, "r²SCAN-D4": -137.1}, {"member": "Ru(cymene)(chd) + OH → Ru(cyclo[C(CH(CH2)(CH3))CHCHC(CH3)CHCH])(chd) + H2O (cymene is p-cymene, C10H14) (chd is 1,3-cyclohexadiene, C6H8)", "ωB97M-V": -66.3, "PW6B95-D3(BJ)": -66.5, "PBE0-D3(BJ)": -69.9, "r²SCAN-D4": -76.5}, {"member": "Ru(cymene)(chd) + OH → Ru(cyclo[C(CH(CH3)2)CHCHC(CH2)CHCH])(chd) + H2O (cymene is p-cymene, C10H14) (chd is 1,3-cyclohexadiene, C6H8)", "note": "Its own record has doubts.", "ωB97M-V": -104.8, "PW6B95-D3(BJ)": -113.6, "PBE0-D3(BJ)": -110.9, "r²SCAN-D4": -120.0}, {"member": "Ru(cymene)(chd) + OH → Ru(cyclo[CH2CHCHCHCHCH])(cymene) + H2O (cymene is p-cymene, C10H14) (chd is 1,3-cyclohexadiene, C6H8)", "note": "Its own record has doubts.", "ωB97M-V": -134.5, "PW6B95-D3(BJ)": -138.2, "PBE0-D3(BJ)": -129.8, "r²SCAN-D4": -134.5}], "agreement": {"margin": 4.0, "all methods": {"on_each_member's_sign": {"agree": 12, "disagree": 0}, "on_each_pair's_order": {"agree": 52, "disagree": 7, "too_close_to_tell": 7}}, "PW6B95-D3(BJ) against ωB97M-V": {"on_each_member's_sign": {"agree": 12, "disagree": 0}, "on_each_pair's_order": {"agree": 62, "disagree": 1, "too_close_to_tell": 3}, "mean_difference": -8.48, "mean_absolute_difference_as_percent_of_the_mean_size": 12.2, "mean_absolute_difference_in_changes_between_members_as_percent_of_their_mean_size": 13.7}, "PBE0-D3(BJ) against ωB97M-V": {"on_each_member's_sign": {"agree": 12, "disagree": 0}, "on_each_pair's_order": {"agree": 59, "disagree": 1, "too_close_to_tell": 6}, "mean_difference": -2.09, "mean_absolute_difference_as_percent_of_the_mean_size": 7.8, "mean_absolute_difference_in_changes_between_members_as_percent_of_their_mean_size": 16.0}, "r²SCAN-D4 against ωB97M-V": {"on_each_member's_sign": {"agree": 12, "disagree": 0}, "on_each_pair's_order": {"agree": 55, "disagree": 6, "too_close_to_tell": 5}, "mean_difference": -11.3, "mean_absolute_difference_as_percent_of_the_mean_size": 18.0, "mean_absolute_difference_in_changes_between_members_as_percent_of_their_mean_size": 26.6}}}, {"quantity": "the enthalpy of the fastest path's highest saddle over the free reactants at 298 K, in kJ/mol", "methods_and_checks": ["Single points in def2-TZVPD in PySCF, on ωB97X-D3(BJ) structures (or in a few cases ωB97X-V's) that the learned potential OrbMol-v2 proposed, with harmonic thermal terms. Each is one reaction of free molecules in the gas, which was listed by rule, and the pair may react faster in another way. Against measurements on small molecules, ωB97M-V missed three of our five marks. Its reaction enthalpies are off by 7 kJ/mol on average (8%) in 27 cases with no transition metal, which passed, and by 20 (24%) in 14 with one, which missed. Its 16 rates of abstraction are off threefold on average, which passed. Its 12 other rates are off twentyfold, and their changes between like cases by 106%, which missed. The worst are its only two of transition metals: Ti(NMe2)4 with NH3 is ten million times too slow, for no known reason, and Fe(CO)4 with H2, which changes spin, 20,000 times too fast. Its 20 activation energies are off by 7 kJ/mol (42%), which missed. In that order CCSD(T), which lacks that Ti case, is off by 6%, 16%, elevenfold, eightfold and 21%. Four more cases have no calculated rate. Nearly all the rates are of silanes and germanes, and none is of Mo, W, Ru, Rh or Ir, nor of an exchange between centres, a silylation, an addition to an oxo or a transfer of O."], "members": [{"member": "Ru(cymene)(chd) + CH3 → Ru(cyclo[C(C(CH3)2)CHCHC(CH3)CHCH])(chd) + CH4 (cymene is p-cymene, C10H14) (chd is 1,3-cyclohexadiene, C6H8)", "ωB97M-V": 30.5, "PW6B95-D3(BJ)": 19.3, "PBE0-D3(BJ)": 15.4, "r²SCAN-D4": 13.4}, {"member": "Ru(cymene)(chd) + CH3 → Ru(cyclo[C(CH(CH2)(CH3))CHCHC(CH3)CHCH])(chd) + CH4 (cymene is p-cymene, C10H14) (chd is 1,3-cyclohexadiene, C6H8)", "ωB97M-V": 54.8, "PW6B95-D3(BJ)": 44.4, "PBE0-D3(BJ)": 39.1, "r²SCAN-D4": 38.4}, {"member": "Ru(cymene)(chd) + CH3 → Ru(cyclo[C(CH(CH3)2)CHCHC(CH2)CHCH])(chd) + CH4 (cymene is p-cymene, C10H14) (chd is 1,3-cyclohexadiene, C6H8)", "ωB97M-V": 43.4, "PW6B95-D3(BJ)": 31.5, "PBE0-D3(BJ)": 28.3, "r²SCAN-D4": 27.1}, {"member": "Ru(cymene)(chd) + CH3 → Ru(cyclo[CH2CHCHCHCHCH])(cymene) + CH4 (cymene is p-cymene, C10H14) (chd is 1,3-cyclohexadiene, C6H8)", "ωB97M-V": 31.8, "PW6B95-D3(BJ)": 20.2, "PBE0-D3(BJ)": 17.4, "r²SCAN-D4": 16.3}, {"member": "Ru(cymene)(chd) + H → Ru(cyclo[C(C(CH3)2)CHCHC(CH3)CHCH])(chd) + H2 (cymene is p-cymene, C10H14) (chd is 1,3-cyclohexadiene, C6H8)", "ωB97M-V": 16.8, "PW6B95-D3(BJ)": 6.5, "PBE0-D3(BJ)": 3.0, "r²SCAN-D4": -14.6}, {"member": "Ru(cymene)(chd) + H → Ru(cyclo[C(CH(CH2)(CH3))CHCHC(CH3)CHCH])(chd) + H2 (cymene is p-cymene, C10H14) (chd is 1,3-cyclohexadiene, C6H8)", "ωB97M-V": 38.6, "PW6B95-D3(BJ)": 30.3, "PBE0-D3(BJ)": 26.2, "r²SCAN-D4": 9.7}, {"member": "Ru(cymene)(chd) + H → Ru(cyclo[C(CH(CH3)2)CHCHC(CH2)CHCH])(chd) + H2 (cymene is p-cymene, C10H14) (chd is 1,3-cyclohexadiene, C6H8)", "ωB97M-V": 27.0, "PW6B95-D3(BJ)": 13.6, "PBE0-D3(BJ)": 9.8, "r²SCAN-D4": -9.6}, {"member": "Ru(cymene)(chd) + H → Ru(cyclo[CH2CHCHCHCHCH])(cymene) + H2 (cymene is p-cymene, C10H14) (chd is 1,3-cyclohexadiene, C6H8)", "ωB97M-V": 11.7, "PW6B95-D3(BJ)": 2.1, "PBE0-D3(BJ)": -1.7, "r²SCAN-D4": -17.9}, {"member": "Ru(cymene)(chd) + OH → Ru(cyclo[C(C(CH3)2)CHCHC(CH3)CHCH])(chd) + H2O (cymene is p-cymene, C10H14) (chd is 1,3-cyclohexadiene, C6H8)", "note": "Its own record has doubts.", "ωB97M-V": -43.1, "PW6B95-D3(BJ)": -50.8, "PBE0-D3(BJ)": -56.9, "r²SCAN-D4": -81.8}, {"member": "Ru(cymene)(chd) + OH → Ru(cyclo[C(CH(CH2)(CH3))CHCHC(CH3)CHCH])(chd) + H2O (cymene is p-cymene, C10H14) (chd is 1,3-cyclohexadiene, C6H8)", "ωB97M-V": -4.0, "PW6B95-D3(BJ)": -13.6, "PBE0-D3(BJ)": -18.5, "r²SCAN-D4": -31.0}, {"member": "Ru(cymene)(chd) + OH → Ru(cyclo[C(CH(CH3)2)CHCHC(CH2)CHCH])(chd) + H2O (cymene is p-cymene, C10H14) (chd is 1,3-cyclohexadiene, C6H8)", "note": "Its own record has doubts.", "ωB97M-V": -54.7, "PW6B95-D3(BJ)": -58.9, "PBE0-D3(BJ)": -63.6, "r²SCAN-D4": -88.9}], "agreement": {"margin": 4.0, "all methods": {"on_each_member's_sign": {"agree": 7, "disagree": 3, "too_close_to_tell": 1}, "on_each_pair's_order": {"agree": 49, "disagree": 1, "too_close_to_tell": 5}}, "PW6B95-D3(BJ) against ωB97M-V": {"on_each_member's_sign": {"agree": 9, "disagree": 0, "too_close_to_tell": 2}, "on_each_pair's_order": {"agree": 52, "disagree": 0, "too_close_to_tell": 3}, "mean_difference": -9.84, "mean_absolute_difference_as_percent_of_the_mean_size": 30.4, "mean_absolute_difference_in_changes_between_members_as_percent_of_their_mean_size": 7.1}, "PBE0-D3(BJ) against ωB97M-V": {"on_each_member's_sign": {"agree": 8, "disagree": 0, "too_close_to_tell": 3}, "on_each_pair's_order": {"agree": 52, "disagree": 0, "too_close_to_tell": 3}, "mean_difference": -14.0, "mean_absolute_difference_as_percent_of_the_mean_size": 43.3, "mean_absolute_difference_in_changes_between_members_as_percent_of_their_mean_size": 5.9}, "r²SCAN-D4 against ωB97M-V": {"on_each_member's_sign": {"agree": 7, "disagree": 3, "too_close_to_tell": 1}, "on_each_pair's_order": {"agree": 50, "disagree": 1, "too_close_to_tell": 4}, "mean_difference": -26.5, "mean_absolute_difference_as_percent_of_the_mean_size": 81.8, "mean_absolute_difference_in_changes_between_members_as_percent_of_their_mean_size": 26.2}}}]}